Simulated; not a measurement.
{"series": "Reactions of Ti(CH3)Cl3 in the gas: insertion at Ti–CH3", "what_changes": "the other molecule", "about": "These values are gathered from the members' own records, and the series may have further members that aren't given here. A pair of members is compared in the methods that have both. The methods disagree on it if two put it in opposite orders, each by more than any stated margin, and it's otherwise too close to tell if one is within that margin. Signs are counted likewise. A percentage is null where the mean size is within the margin. Agreement between methods doesn't show that they're right.", "quantities": [{"quantity": "the reaction's enthalpy at 298 K, in kJ/mol", "methods_and_checks": ["Single points in def2-TZVPD in PySCF, on ωB97X-D3(BJ) structures (or in a few cases ωB97X-V's) that the learned potential OrbMol-v2 proposed, with harmonic thermal terms. Each is one reaction of free molecules in the gas, which was listed by rule, and the pair may react faster in another way. Against measurements on small molecules, ωB97M-V missed three of our five marks. Its reaction enthalpies are off by 7 kJ/mol on average (8%) in 27 cases with no transition metal, which passed, and by 20 (24%) in 14 with one, which missed. Its 16 rates of abstraction are off threefold on average, which passed. Its 12 other rates are off twentyfold, and their changes between like cases by 106%, which missed. The worst are its only two of transition metals: Ti(NMe2)4 with NH3 is ten million times too slow, for no known reason, and Fe(CO)4 with H2, which changes spin, 20,000 times too fast. Its 20 activation energies are off by 7 kJ/mol (42%), which missed. In that order CCSD(T), which lacks that Ti case, is off by 6%, 16%, elevenfold, eightfold and 21%. Four more cases have no calculated rate. Nearly all the rates are of silanes and germanes, and none is of Mo, W, Ru, Rh or Ir, nor of an exchange between centres, a silylation, an addition to an oxo or a transfer of O."], "members": [{"member": "Ti(CH3)Cl3 + SiCl2 → Ti(SiCl2CH3)Cl3", "note": "Its own record has doubts.", "ωB97M-V": -147.7, "PW6B95-D3(BJ)": -153.6, "PBE0-D3(BJ)": -167.1, "r²SCAN-D4": -159.7}, {"member": "Ti(CH3)Cl3 + SiF2 → Ti(SiF2CH3)Cl3", "note": "Its own record has doubts.", "ωB97M-V": -126.6, "PW6B95-D3(BJ)": -134.3, "PBE0-D3(BJ)": -146.6, "r²SCAN-D4": -144.5}, {"member": "Ti(CH3)Cl3 + SiH2 → Ti(SiH2CH3)Cl3", "note": "Its own record has doubts.", "ωB97M-V": -225.2, "PW6B95-D3(BJ)": -234.1, "PBE0-D3(BJ)": -243.6, "r²SCAN-D4": -239.1}], "agreement": {"margin": 4.0, "all methods": {"on_each_member's_sign": {"agree": 3, "disagree": 0}, "on_each_pair's_order": {"agree": 3, "disagree": 0}}, "PW6B95-D3(BJ) against ωB97M-V": {"on_each_member's_sign": {"agree": 3, "disagree": 0}, "on_each_pair's_order": {"agree": 3, "disagree": 0}, "mean_difference": -7.5, "mean_absolute_difference_as_percent_of_the_mean_size": 4.5, "mean_absolute_difference_in_changes_between_members_as_percent_of_their_mean_size": 3.0}, "PBE0-D3(BJ) against ωB97M-V": {"on_each_member's_sign": {"agree": 3, "disagree": 0}, "on_each_pair's_order": {"agree": 3, "disagree": 0}, "mean_difference": -19.3, "mean_absolute_difference_as_percent_of_the_mean_size": 11.6, "mean_absolute_difference_in_changes_between_members_as_percent_of_their_mean_size": 1.6}, "r²SCAN-D4 against ωB97M-V": {"on_each_member's_sign": {"agree": 3, "disagree": 0}, "on_each_pair's_order": {"agree": 3, "disagree": 0}, "mean_difference": -14.6, "mean_absolute_difference_as_percent_of_the_mean_size": 8.8, "mean_absolute_difference_in_changes_between_members_as_percent_of_their_mean_size": 6.0}}}, {"quantity": "the enthalpy of the fastest path's highest saddle over the free reactants at 298 K, in kJ/mol", "methods_and_checks": ["Single points in def2-TZVPD in PySCF, on ωB97X-D3(BJ) structures (or in a few cases ωB97X-V's) that the learned potential OrbMol-v2 proposed, with harmonic thermal terms. Each is one reaction of free molecules in the gas, which was listed by rule, and the pair may react faster in another way. Against measurements on small molecules, ωB97M-V missed three of our five marks. Its reaction enthalpies are off by 7 kJ/mol on average (8%) in 27 cases with no transition metal, which passed, and by 20 (24%) in 14 with one, which missed. Its 16 rates of abstraction are off threefold on average, which passed. Its 12 other rates are off twentyfold, and their changes between like cases by 106%, which missed. The worst are its only two of transition metals: Ti(NMe2)4 with NH3 is ten million times too slow, for no known reason, and Fe(CO)4 with H2, which changes spin, 20,000 times too fast. Its 20 activation energies are off by 7 kJ/mol (42%), which missed. In that order CCSD(T), which lacks that Ti case, is off by 6%, 16%, elevenfold, eightfold and 21%. Four more cases have no calculated rate. Nearly all the rates are of silanes and germanes, and none is of Mo, W, Ru, Rh or Ir, nor of an exchange between centres, a silylation, an addition to an oxo or a transfer of O."], "members": [{"member": "Ti(CH3)Cl3 + SiCl2 → Ti(SiCl2CH3)Cl3", "note": "Its own record has doubts.", "ωB97M-V": 2.7, "PW6B95-D3(BJ)": -4.1, "PBE0-D3(BJ)": -4.5, "r²SCAN-D4": 0.1}, {"member": "Ti(CH3)Cl3 + SiF2 → Ti(SiF2CH3)Cl3", "note": "Its own record has doubts.", "ωB97M-V": 11.6, "PW6B95-D3(BJ)": 4.4, "PBE0-D3(BJ)": 3.9, "r²SCAN-D4": 5.9}, {"member": "Ti(CH3)Cl3 + SiH2 → Ti(SiH2CH3)Cl3", "note": "Its own record has doubts.", "ωB97M-V": -4.1, "PW6B95-D3(BJ)": -9.6, "PBE0-D3(BJ)": -11.1, "r²SCAN-D4": -8.9}], "agreement": {"margin": 4.0, "all methods": {"on_each_member's_sign": {"agree": 1, "disagree": 0, "too_close_to_tell": 2}, "on_each_pair's_order": {"agree": 3, "disagree": 0}}, "PW6B95-D3(BJ) against ωB97M-V": {"on_each_member's_sign": {"agree": 2, "disagree": 0, "too_close_to_tell": 1}, "on_each_pair's_order": {"agree": 3, "disagree": 0}, "mean_difference": -6.5, "mean_absolute_difference_as_percent_of_the_mean_size": 106.0, "mean_absolute_difference_in_changes_between_members_as_percent_of_their_mean_size": 10.8}, "PBE0-D3(BJ) against ωB97M-V": {"on_each_member's_sign": {"agree": 1, "disagree": 0, "too_close_to_tell": 2}, "on_each_pair's_order": {"agree": 3, "disagree": 0}, "mean_difference": -7.3, "mean_absolute_difference_as_percent_of_the_mean_size": 119.0, "mean_absolute_difference_in_changes_between_members_as_percent_of_their_mean_size": 4.5}, "r²SCAN-D4 against ωB97M-V": {"on_each_member's_sign": {"agree": 2, "disagree": 0, "too_close_to_tell": 1}, "on_each_pair's_order": {"agree": 3, "disagree": 0}, "mean_difference": -4.37, "mean_absolute_difference_as_percent_of_the_mean_size": 71.2, "mean_absolute_difference_in_changes_between_members_as_percent_of_their_mean_size": 19.7}}}]}